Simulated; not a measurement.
{"material": "Fd-3m Si(111) on P-3m1 GeSb₄Te₇(0001)", "family": "junctions of semiconductors and insulators", "design": {"substrate": "GeSb4Te7", "film": "Si", "fit": 1}, "method": "Our DFT code. r²SCAN+rVV10 with PAW at 480 eV and a dipole correction, on two stoichiometric slabs that meet at one interface, in vacuum. A metal's slab is about 12 Å thick, and another's about 18 to 22 Å, or less in the densest crystals. The learned potential PET-MAD, with D3, thins the strained film, relaxes each slab's far face, and searches the placings of a few stored endings. It moves a magnetic metal, and some other magnets, only as a whole, and those thin as a usual metal does. For up to three pairs of endings, DFT then relaxes up to 6 Å on each side of the interface, with the rest of the film rigid, and the same atoms of each slab alone. The values are those of the pair with the highest work of separation less the cost of its two cuts, which is the potential's less what the bare slabs gain in DFT. Band edges are the unstrained bulk crystals' in HSE06, plus spin–orbit shifts from r²SCAN in VASP where an element is as heavy as Cu (in a magnet, only with Se, Br, Te or I). They are lined up by the atoms' potentials in each slab's middle, and followed to the interface along any field there. Where a metal's carriers enter r²SCAN's own bands, they are read just behind the relaxed atoms. The crystals were relaxed once beforehand in VASP's r²SCAN+rVV10, and PET-MAD ranked their faces.", "check_against_measurements": {"summary": "The valence offsets were compared with published measurements on 103 pairs, whatever face was measured, and the conduction offsets on 40, many of them derived from measured gaps. They were 0.91 and 0.93 eV off (root mean square). Half of the valence offsets were within 0.38 eV, but 19 missed by over 1 eV, and the worst by 3.9 eV. Sorted afterwards, those with a face that is said to be made neutral by a partly filled plane, or with a warning of a field, did no better than predicting no change, and those with a gap of over 6 eV were about 1.2 eV off. The work and the dipole are unchecked. About a fifth of the library was added after this comparison: most of its magnets, ordered alloys and semimetals, every crystal of over 24 atoms, and those with Pr, Nd or a noble gas.", "properties": {"valence offset": {"bar": "missed, with a mean error in a change of 0.92 eV, against a bar of 0.35 and 1.76 for predicting no change", "least_change_taken_as_resolved": "0.95 eV"}, "conduction offset": {"bar": "missed, with a mean error in a change of 0.70 eV, against a bar of 0.35 and 1.42 for predicting no change", "least_change_taken_as_resolved": "0.95 eV"}}}, "known_limit": "Our DFT code often warns that a k-mesh, which is shifted off Γ, lacks the crystal's symmetry. For 107 bulk crystals with that warning, the HSE06 gaps were within 0.1 eV of VASP's. Its effect on the slabs is untested.", "no_result": "The band edges of bulk GeSb₄Te₇ couldn't be calculated, so no DFT was run on the interface. The electrons did not reach self-consistency.", "run_times": ["structure search with the learned potential PET-MAD and D3 (237 atoms): 300 s on 16 vCPUs (Intel Xeon).", "r²SCAN+rVV10 potentials and edges of a bulk crystal in our DFT code, 2 runs (2 to 12 atoms): 5 to 17 s each on 16 vCPUs (AMD EPYC, Intel Xeon).", "HSE06 band edges of a bulk crystal in our DFT code, 2 runs (2 to 12 atoms): 6 to 36 s each on 16 vCPUs (AMD EPYC, Intel Xeon).", "a step, with no result: 393 s on 16 vCPUs (AMD EPYC)."]}